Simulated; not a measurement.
{"series": "Defects on a site of N in zinc-blende BN, at the charge -1", "what_changes": "the guest", "about": "These values are gathered from the members' own records, and the series may have further members that aren't given here. A pair of members is compared in the methods that have both. The methods disagree on it if two put it in opposite orders, each by more than any stated margin, and it's otherwise too close to tell if one is within that margin. Signs are counted likewise. A percentage is null where the mean size is within the margin. Agreement between methods doesn't show that they're right.", "quantities": [{"quantity": "the relaxation volume with the Fermi level tied to the valence band's edge, in Å³", "methods_and_checks": ["Plane-wave PAW DFT, from supercells' stresses, with each method on its own lattice. Against measurements, and as a share of their mean size, HSE06 missed the volumes of 12 dopants in Si, Ge, GaAs and diamond by 20% on average, the pressure shifts of 16 levels in Si, Ge, GaAs and InP by 19%, and the traceless dipoles of 6 defects in Si and diamond by 26%, with every clear sign right. Most of those levels' shifts are largely the band's own. No other host was checked, and so no oxide or nitride."], "members": [{"member": "B on a site of N", "HSE06": 4.8, "DD-r²SCAN": 4.9, "r²SCAN": 4.9}, {"member": "C on a site of N", "HSE06": 2.1, "DD-r²SCAN": 2.2, "r²SCAN": 2.2}, {"member": "O on a site of N", "HSE06": 4.6, "DD-r²SCAN": 4.7, "r²SCAN": 4.7}, {"member": "a vacancy of N", "HSE06": -1.1, "DD-r²SCAN": -0.9, "r²SCAN": -0.9}], "agreement": {"margin": 0.7, "all methods": {"on_each_member's_sign": {"agree": 4, "disagree": 0}, "on_each_pair's_order": {"agree": 5, "disagree": 0, "too_close_to_tell": 1}}, "DD-r²SCAN against HSE06": {"on_each_member's_sign": {"agree": 4, "disagree": 0}, "on_each_pair's_order": {"agree": 5, "disagree": 0, "too_close_to_tell": 1}, "mean_difference": 0.125, "mean_absolute_difference_as_percent_of_the_mean_size": 4.0, "mean_absolute_difference_in_changes_between_members_as_percent_of_their_mean_size": 1.5}, "r²SCAN against HSE06": {"on_each_member's_sign": {"agree": 4, "disagree": 0}, "on_each_pair's_order": {"agree": 5, "disagree": 0, "too_close_to_tell": 1}, "mean_difference": 0.125, "mean_absolute_difference_as_percent_of_the_mean_size": 4.0, "mean_absolute_difference_in_changes_between_members_as_percent_of_their_mean_size": 1.5}}}]}